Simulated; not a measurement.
{"series": "added H, on bare NbN(100)", "what_changes": "the coverage", "about": "These values are gathered from the members' own records, and the series may have further members that aren't given here. A pair of members is compared in the methods that have both. The methods disagree on it if two put it in opposite orders, each by more than any stated margin, and it's otherwise too close to tell if one is within that margin. Signs are counted likewise. A percentage is null where the mean size is within the margin. Agreement between methods doesn't show that they're right.", "quantities": [{"quantity": "the mean energy of 1/2 H₂(g) → H(surface), in eV", "methods_and_checks": ["r²SCAN+rVV10, on the lowest structures that a search on learned potentials and DFT's relaxations found. A mean or a change counts from the starting surface. RPBE and rev-vdW-DF2 are single points on the r²SCAN+rVV10 structures and lattice, and of those only rev-vdW-DF2 has dispersion. The cell keeps the untreated lattice, so a modified layer can be strained. Energies have no zero-point, thermal or spin–orbit terms, and none is a barrier. These values haven't been checked against measurements."], "members": [{"member": "1.3 per nm², or 1/8 for each (1×1) cell of the unreconstructed face", "note": "The added atoms lie on the surface, and break none of its back bonds.", "r²SCAN+rVV10": -0.06, "RPBE": 0.14, "rev-vdW-DF2": 0.05}, {"member": "2.6 per nm², or 1/4 for each (1×1) cell of the unreconstructed face", "note": "The added atoms lie on the surface, and break none of its back bonds.", "r²SCAN+rVV10": -0.04, "RPBE": 0.16, "rev-vdW-DF2": 0.06}, {"member": "5.2 per nm², or 1/2 for each (1×1) cell of the unreconstructed face", "note": "Back bonds broken in the cell: 3. Added atoms that lie beneath a neighbour, other than H on N, O or a halogen: 0.", "r²SCAN+rVV10": -0.06, "RPBE": 0.08, "rev-vdW-DF2": 0.0}, {"member": "7.7 per nm², or 3/4 for each (1×1) cell of the unreconstructed face", "note": "Back bonds broken in the cell: 5. Added atoms that lie beneath a neighbour, other than H on N, O or a halogen: 0. New bonds among the surface's own atoms: 1 Nb–N. Formed, and still on the surface: 1 NH₃ (1 bonded to an atom of the surface).", "r²SCAN+rVV10": -0.1, "RPBE": 0.03, "rev-vdW-DF2": -0.04}, {"member": "10.3 per nm², or 1 for each (1×1) cell of the unreconstructed face", "note": "Back bonds broken in the cell: 4. Added atoms that lie beneath a neighbour, other than H on N, O or a halogen: 0. Formed, and still on the surface: 1 NH₃ (1 bonded to an atom of the surface).", "r²SCAN+rVV10": -0.12, "RPBE": 0.03, "rev-vdW-DF2": -0.06}, {"member": "15.5 per nm², or 3/2 for each (1×1) cell of the unreconstructed face", "note": "Back bonds broken in the cell: 8. Added atoms that lie beneath a neighbour, other than H on N, O or a halogen: 0. Formed, and still on the surface: 2 NH₃ (2 bonded to an atom of the surface).", "r²SCAN+rVV10": -0.15, "RPBE": -0.02, "rev-vdW-DF2": -0.09}, {"member": "20.6 per nm², or 2 for each (1×1) cell of the unreconstructed face", "note": "Back bonds broken in the cell: 13. Added atoms that lie beneath a neighbour, other than H on N, O or a halogen: 0. New bonds among the surface's own atoms: 1 Nb–N. Formed, and still on the surface: 3 NH₃ (3 bonded to an atom of the surface).", "r²SCAN+rVV10": -0.18, "RPBE": -0.06, "rev-vdW-DF2": -0.13}], "agreement": {"margin": 0.03, "all methods": {"on_each_member's_sign": {"agree": 1, "disagree": 3, "too_close_to_tell": 3}, "on_each_pair's_order": {"agree": 15, "disagree": 0, "too_close_to_tell": 6}}, "RPBE against r²SCAN+rVV10": {"on_each_member's_sign": {"agree": 1, "disagree": 3, "too_close_to_tell": 3}, "on_each_pair's_order": {"agree": 15, "disagree": 0, "too_close_to_tell": 6}, "mean_difference": 0.153, "mean_absolute_difference_as_percent_of_the_mean_size": 150.7, "mean_absolute_difference_in_changes_between_members_as_percent_of_their_mean_size": 60.6}, "rev-vdW-DF2 against r²SCAN+rVV10": {"on_each_member's_sign": {"agree": 4, "disagree": 2, "too_close_to_tell": 1}, "on_each_pair's_order": {"agree": 15, "disagree": 0, "too_close_to_tell": 6}, "mean_difference": 0.0714, "mean_absolute_difference_as_percent_of_the_mean_size": 70.4, "mean_absolute_difference_in_changes_between_members_as_percent_of_their_mean_size": 39.4}}}, {"quantity": "the change of the work function, in eV", "methods_and_checks": [{"for": ["1.3 per nm², or 1/8 for each (1×1) cell of the unreconstructed face", "2.6 per nm², or 1/4 for each (1×1) cell of the unreconstructed face"], "about": "r²SCAN+rVV10, on the lowest structures that a search on learned potentials and DFT's relaxations found. A mean or a change counts from the starting surface. RPBE and rev-vdW-DF2 are single points on the r²SCAN+rVV10 structures and lattice, and of those only rev-vdW-DF2 has dispersion. The cell keeps the untreated lattice, so a modified layer can be strained. Energies have no zero-point, thermal or spin–orbit terms, and none is a barrier. These values haven't been checked against measurements."}, {"for": ["5.2 per nm², or 1/2 for each (1×1) cell of the unreconstructed face", "7.7 per nm², or 3/4 for each (1×1) cell of the unreconstructed face", "10.3 per nm², or 1 for each (1×1) cell of the unreconstructed face", "15.5 per nm², or 3/2 for each (1×1) cell of the unreconstructed face", "20.6 per nm², or 2 for each (1×1) cell of the unreconstructed face"], "about": "r²SCAN+rVV10, on the lowest structures that a search on learned potentials and DFT's relaxations found. A mean or a change counts from the starting surface. RPBE and rev-vdW-DF2 are single points on the r²SCAN+rVV10 structures and lattice, and of those only rev-vdW-DF2 has dispersion. The cell keeps the untreated lattice, so a modified layer can be strained. Energies have no zero-point, thermal or spin–orbit terms, and none is a barrier. These values haven't been checked against measurements. A rebuilt layer's shift of levels depends on the structure that its search ended in, which all the methods share. In 76 such layers a second search moved it by a mean 22% (0.24 eV) in r²SCAN+rVV10, and by up to 2 eV, with a change of sign. It moved 78 plain overlayers' shifts by a mean 4%, and seven of those by 0.05 to 0.5 eV."}], "members": [{"member": "1.3 per nm², or 1/8 for each (1×1) cell of the unreconstructed face", "r²SCAN+rVV10": 0.54, "RPBE": 0.55, "rev-vdW-DF2": 0.49}, {"member": "2.6 per nm², or 1/4 for each (1×1) cell of the unreconstructed face", "r²SCAN+rVV10": 1.09, "RPBE": 1.1, "rev-vdW-DF2": 0.99}, {"member": "5.2 per nm², or 1/2 for each (1×1) cell of the unreconstructed face", "r²SCAN+rVV10": 0.26, "RPBE": 0.28, "rev-vdW-DF2": 0.19}, {"member": "7.7 per nm², or 3/4 for each (1×1) cell of the unreconstructed face", "r²SCAN+rVV10": -0.18, "RPBE": -0.15, "rev-vdW-DF2": -0.25}, {"member": "10.3 per nm², or 1 for each (1×1) cell of the unreconstructed face", "r²SCAN+rVV10": 0.96, "RPBE": 0.98, "rev-vdW-DF2": 0.8}, {"member": "15.5 per nm², or 3/2 for each (1×1) cell of the unreconstructed face", "r²SCAN+rVV10": -0.1, "RPBE": -0.04, "rev-vdW-DF2": -0.22}, {"member": "20.6 per nm², or 2 for each (1×1) cell of the unreconstructed face", "r²SCAN+rVV10": -0.82, "RPBE": -0.72, "rev-vdW-DF2": -0.9}], "agreement": {"margin": 0.03, "all methods": {"on_each_member's_sign": {"agree": 7, "disagree": 0}, "on_each_pair's_order": {"agree": 20, "disagree": 0, "too_close_to_tell": 1}}, "RPBE against r²SCAN+rVV10": {"on_each_member's_sign": {"agree": 7, "disagree": 0}, "on_each_pair's_order": {"agree": 21, "disagree": 0}, "mean_difference": 0.0357, "mean_absolute_difference_as_percent_of_the_mean_size": 6.3, "mean_absolute_difference_in_changes_between_members_as_percent_of_their_mean_size": 4.4}, "rev-vdW-DF2 against r²SCAN+rVV10": {"on_each_member's_sign": {"agree": 7, "disagree": 0}, "on_each_pair's_order": {"agree": 20, "disagree": 0, "too_close_to_tell": 1}, "mean_difference": -0.0929, "mean_absolute_difference_as_percent_of_the_mean_size": 16.5, "mean_absolute_difference_in_changes_between_members_as_percent_of_their_mean_size": 5.3}}}, {"quantity": "the energy to take off NbH(g), in eV", "methods_and_checks": ["r²SCAN+rVV10. Each value is one local removal from the lowest structure that a search found, with ligands from within 5 Å. What stays behind was only relaxed, so a value is an upper bound, and can jump by several eV between members with the atom that was within reach and how well its hole heals. All the methods share those structures, so their agreement doesn't make such a jump a trend in etching. None has been checked against a measurement. RPBE and rev-vdW-DF2 are single points on the r²SCAN+rVV10 structures and lattice, and of those only rev-vdW-DF2 has dispersion. The cell keeps the untreated lattice, so a modified layer can be strained. Energies have no zero-point, thermal or spin–orbit terms, and none is a barrier."], "members": [{"member": "1.3 per nm², or 1/8 for each (1×1) cell of the unreconstructed face", "note": "Bonds cut: 5 Nb–N. It had 1 of its 1 ligand already.", "r²SCAN+rVV10": 8.32, "RPBE": 7.37, "rev-vdW-DF2": 8.86}, {"member": "2.6 per nm², or 1/4 for each (1×1) cell of the unreconstructed face", "note": "Bonds cut: 5 Nb–N. It had 1 of its 1 ligand already.", "r²SCAN+rVV10": 8.18, "RPBE": 7.25, "rev-vdW-DF2": 8.74}, {"member": "5.2 per nm², or 1/2 for each (1×1) cell of the unreconstructed face", "note": "Bonds cut: 4 Nb–N and 1 Nb–H. It had 1 of its 1 ligand already.", "r²SCAN+rVV10": 7.93, "RPBE": 6.97, "rev-vdW-DF2": 8.46}, {"member": "7.7 per nm², or 3/4 for each (1×1) cell of the unreconstructed face", "note": "Bonds cut: 4 Nb–N and 1 Nb–H. It had 1 of its 1 ligand already.", "r²SCAN+rVV10": 8.08, "RPBE": 7.08, "rev-vdW-DF2": 8.59}, {"member": "10.3 per nm², or 1 for each (1×1) cell of the unreconstructed face", "note": "Bonds cut: 4 Nb–N and 1 Nb–H. It had 1 of its 1 ligand already.", "r²SCAN+rVV10": 7.91, "RPBE": 6.93, "rev-vdW-DF2": 8.41}, {"member": "15.5 per nm², or 3/2 for each (1×1) cell of the unreconstructed face", "note": "Bonds cut: 4 Nb–N and 1 Nb–H. It had 1 of its 1 ligand already.", "r²SCAN+rVV10": 8.19, "RPBE": 7.15, "rev-vdW-DF2": 8.7}, {"member": "20.6 per nm², or 2 for each (1×1) cell of the unreconstructed face", "note": "Bonds cut: 4 Nb–N and 1 Nb–H. It had 1 of its 1 ligand already.", "r²SCAN+rVV10": 8.47, "RPBE": 7.32, "rev-vdW-DF2": 8.91}], "agreement": {"margin": 0.03, "all methods": {"on_each_member's_sign": {"agree": 7, "disagree": 0}, "on_each_pair's_order": {"agree": 18, "disagree": 1, "too_close_to_tell": 2}}, "RPBE against r²SCAN+rVV10": {"on_each_member's_sign": {"agree": 7, "disagree": 0}, "on_each_pair's_order": {"agree": 18, "disagree": 1, "too_close_to_tell": 2}, "mean_difference": -1.0, "mean_absolute_difference_as_percent_of_the_mean_size": 12.3, "mean_absolute_difference_in_changes_between_members_as_percent_of_their_mean_size": 34.2}, "rev-vdW-DF2 against r²SCAN+rVV10": {"on_each_member's_sign": {"agree": 7, "disagree": 0}, "on_each_pair's_order": {"agree": 19, "disagree": 0, "too_close_to_tell": 2}, "mean_difference": 0.513, "mean_absolute_difference_as_percent_of_the_mean_size": 6.3, "mean_absolute_difference_in_changes_between_members_as_percent_of_their_mean_size": 17.9}}}, {"quantity": "the energy to take off NH₃(g), in eV", "methods_and_checks": ["r²SCAN+rVV10. Each value is one local removal from the lowest structure that a search found, with ligands from within 5 Å. What stays behind was only relaxed, so a value is an upper bound, and can jump by several eV between members with the atom that was within reach and how well its hole heals. All the methods share those structures, so their agreement doesn't make such a jump a trend in etching. None has been checked against a measurement. RPBE and rev-vdW-DF2 are single points on the r²SCAN+rVV10 structures and lattice, and of those only rev-vdW-DF2 has dispersion. The cell keeps the untreated lattice, so a modified layer can be strained. Energies have no zero-point, thermal or spin–orbit terms, and none is a barrier."], "members": [{"member": "5.2 per nm², or 1/2 for each (1×1) cell of the unreconstructed face", "note": "Bonds cut: 2 Nb–N and 1 Nb–H. It had 2 of its 3 ligands, and took 1 from other atoms.", "r²SCAN+rVV10": 1.63, "RPBE": 0.69, "rev-vdW-DF2": 1.45}, {"member": "7.7 per nm², or 3/4 for each (1×1) cell of the unreconstructed face", "note": "Bonds cut: 1 Nb–N. It had 3 of its 3 ligands already.", "r²SCAN+rVV10": 1.46, "RPBE": 0.81, "rev-vdW-DF2": 1.37}, {"member": "10.3 per nm², or 1 for each (1×1) cell of the unreconstructed face", "note": "Bonds cut: 1 Nb–N. It had 3 of its 3 ligands already.", "r²SCAN+rVV10": 1.79, "RPBE": 1.13, "rev-vdW-DF2": 1.71}, {"member": "15.5 per nm², or 3/2 for each (1×1) cell of the unreconstructed face", "note": "Bonds cut: 1 Nb–N. It had 3 of its 3 ligands already.", "r²SCAN+rVV10": 1.51, "RPBE": 0.85, "rev-vdW-DF2": 1.43}, {"member": "20.6 per nm², or 2 for each (1×1) cell of the unreconstructed face", "note": "Bonds cut: 1 Nb–N. It had 3 of its 3 ligands already.", "r²SCAN+rVV10": 1.34, "RPBE": 0.64, "rev-vdW-DF2": 1.23}], "agreement": {"margin": 0.03, "all methods": {"on_each_member's_sign": {"agree": 5, "disagree": 0}, "on_each_pair's_order": {"agree": 8, "disagree": 2}}, "RPBE against r²SCAN+rVV10": {"on_each_member's_sign": {"agree": 5, "disagree": 0}, "on_each_pair's_order": {"agree": 8, "disagree": 2}, "mean_difference": -0.722, "mean_absolute_difference_as_percent_of_the_mean_size": 46.7, "mean_absolute_difference_in_changes_between_members_as_percent_of_their_mean_size": 57.9}, "rev-vdW-DF2 against r²SCAN+rVV10": {"on_each_member's_sign": {"agree": 5, "disagree": 0}, "on_each_pair's_order": {"agree": 9, "disagree": 0, "too_close_to_tell": 1}, "mean_difference": -0.108, "mean_absolute_difference_as_percent_of_the_mean_size": 7.0, "mean_absolute_difference_in_changes_between_members_as_percent_of_their_mean_size": 21.5}}}]}